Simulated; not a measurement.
{"series": "Thermal ALD from MoO2Cl2 and Si2Cl6 and then H2", "what_changes": "the film or its face", "about": "These values are gathered from the members' own records, and the series may have further members that aren't given here. A pair of members is compared in the methods that have both. The methods disagree on it if two put it in opposite orders, each by more than any stated margin, and it's otherwise too close to tell if one is within that margin. Signs are counted likewise. A percentage is null where the mean size is within the margin. Agreement between methods doesn't show that they're right.", "quantities": [{"quantity": "the width of the film's window of self-limited growth up to 400 °C, in K (25 for each temperature in it)", "methods_and_checks": ["Our own mean-field simulations of thermal ALD on one face of the film, every 25 °C from 50 to 650 °C, with rate constants from plane-wave DFT: rev-vdW-DF2's structures and vibrations, and each functional's single points. Doses are 10 Pa of the precursor for 2 s and 100 Pa of each co-reactant for 10 s. optB88-vdW is close kin to rev-vdW-DF2, and RPBE has no dispersion, which can give a molecule a false barrier to landing. The model has only the film's own surface and buries free carbon only where a quantity says so, so it can miss the decomposition that ends a real window. It assumes that by-products never return, so that an uphill cycle can run, that a dose of Si or B limits itself, and that just one layer of a compound film can react in a cycle, and mixes freely. It also assumes that H and a co-reactant's own species don't crowd the precursor's, though in DFT's layers they do. Many windows rest on that, so a note gives rev-vdW-DF2's value with shared crowding where it differs. Each cycle has its own list of steps, whose choice can change a carbon-bearing precursor's growth hundreds of times, and decide whether there is any. A full layer can jam, since a step's products need their whole size in it, which can give a false lack of growth. Growth can be very sensitive to those sizes: making one residue 7% smaller cut one cycle's a hundredfold, and giving fragments that differ only in H their own sizes, in place of one, moved some onsets by over 200 K, in several functionals alike. Growth counts as the film's where it's near its composition, the precursor doesn't go on depositing with its residues, and no one foreign solid stays favoured, with over one atom a nm² of its foreign elements on the face, through all the doses (in unlimited growth, the precursor's) of the last cycle, or of most of the last ones where they swing. One usually is after some dose, so a real film may be impure. Growth doesn't count as self-limited where a longer dose of the precursor, or of a co-reactant with Al or Zn, was found to raise the deposit steeply, to several layers. All four functionals put every checked deposition from a halide, a carbonyl or RuO4 too far uphill, by about half of its enthalpy's mean size, so a lack of growth, or etching, may be false even where they agree. This model missed our pass mark against published processes (70% of each outcome right, and temperatures within 50 K, better than guessing their median and 75% in order). So did an earlier version, whose cases guided its changes. It ran at its own doses, on flat faces, and is fitted to no case, but wasn't built blind to any. Growth counted, self-limited or not, at any temperature that the paper tried, unless one foreign solid stayed favoured. The figures are rev-vdW-DF2's. Its new cases are too few for a pass. Of 6 processes that grew the metal, it grew it in 3, but all of those are just old cases with one more dose. In 6 that grew an oxide or a nitride, it grew no metal, but nothing else either. For 7 precursors, its temperatures of decomposition were a mean 219 K from the published ones (42% of the absolute temperature; +162 K with its sign), or 120 K (23%; +40 K) if their carbon can become graphite, against 85 K for guessing their median. Many of the published ones are only upper bounds, and one is disputed. On the old cases, which are no test of the changes, it grew the metal in 19 of the 24 that did (RPBE in 4, and rev-vdW-DF2 in 2 if every adsorbate crowds every other), and wrongly in 3 of the 11 that didn't. It was off by 78 K (16%; +58 K) in 18 lowest reported temperatures of growth, against 47 K for guessing, and by 267 K (50%; +255 K) in 8 of decomposition, or 126 K (24%; +37 K) with graphite, against 86 K. Temperatures outside 50 to 650 °C count as those ends, and without graphite 9 of the 15 precursors didn't decompose below 650 °C. Most of the processes that grew the metal burn the ligands of Ru, Rh or Ir, and none confirms the model's growth from a chloride, or of a silicide or an aluminide. The model also missed our pass mark on published processes for Co, Cu, Ni, Pt, W and four nitrides, with no silicide or aluminide among them. They were listed beforehand, but the model was then changed after runs on closely related cycles, and a few weren't calculated. In rev-vdW-DF2 it grew the metal in 13 of 15 that did (7 if every adsorbate crowds every other, and 4 in RPBE), though two of those were only a Cu precursor's own decomposition. The count stayed at 13 until more of nitrogen's steps were added, which made it 14, but that came after these results had been seen, so the gain is no test. It grew the metal in just 2 of 12 more that had been set aside as poorer tests. It grew a conducting nitride in 2 of 10 that did, and only from 450 °C. Of 28 that gave an oxide, another nitride or nothing, it wrongly grew the conductor in 11 (4 with that crowding), and nothing in 14. With O₂ or O₃ as the only co-reactant, all 12 processes of Co, Cu, Ni and W really gave oxides, but it gave the metal in 7. It was off by a mean 122 K (23% of the absolute temperature; +89 K with its sign) in 11 lowest reported temperatures of growth, most of all on the nitrides, against 79 K for guessing their median. In 11 temperatures of decomposition, many only bounds and none on Cu or Ni, it was off by 264 K (51%; +264 K), or 135 K (26%; +84 K) with graphite, against 66 K. Those figures count as 650 °C the 2 that didn't grow below that, and the 7 that didn't decompose (1 with graphite)."], "members": [{"member": "Mo₃Si(110)", "note": "SiO leaves as fast as its vapour pressure in the model allows at 550 to 650 °C in rev-vdW-DF2; 550 to 650 °C in optB88-vdW; 425 °C in RPBE. That rate is an upper bound, and the pressure can be several powers of ten off, so any etching, onset or end of growth there is unsure. At 350 to 400 °C in rev-vdW-DF2; 350 °C in optB88-vdW the cycles don't settle, but swing, and their mean is given. Such swings need the model's uniform layer, and may not be real. In rev-vdW-DF2 at 300 to 400 °C a dose converts or removes nearly all of the main solid in the one layer within reach, so with a deeper reach it might go on. Near or below the simulated amounts of O*, DFT's layers rebuild the face or react, so their saturation is unsure, and a real face may go on reacting.", "rev-vdW-DF2": 0.0, "r²SCAN+rVV10": 0.0, "optB88-vdW": 0.0, "RPBE": 0.0}, {"member": "Mo₅Si₃(110)", "note": "MoOCl2 or SiO leaves as fast as its vapour pressure in the model allows at 550 to 650 °C in rev-vdW-DF2; 350 °C in r²SCAN+rVV10; 550 to 650 °C in optB88-vdW. That rate is an upper bound, and the pressure can be several powers of ten off, so any etching, onset or end of growth there is unsure. Near or below the simulated amounts of O*, DFT's layers rebuild the face or react, so their saturation is unsure, and a real face may go on reacting.", "rev-vdW-DF2": 0.0, "r²SCAN+rVV10": 0.0, "optB88-vdW": 0.0, "RPBE": 0.0}, {"member": "hexagonal MoSi₂(10-11)", "note": "SiO leaves as fast as its vapour pressure in the model allows at 575 to 600 °C in rev-vdW-DF2; 575 to 650 °C in optB88-vdW. That rate is an upper bound, and the pressure can be several powers of ten off, so any etching, onset or end of growth there is unsure. Near or below the simulated amounts of O*, DFT's layers rebuild the face or react, so their saturation is unsure, and a real face may go on reacting.", "rev-vdW-DF2": 0.0, "r²SCAN+rVV10": 0.0, "optB88-vdW": 0.0, "RPBE": 0.0}, {"member": "tetragonal MoSi₂(110)", "note": "MoO2Cl or SiO leaves as fast as its vapour pressure in the model allows at 450 and 550 to 650 °C in rev-vdW-DF2; 500 to 525 °C in r²SCAN+rVV10; 475 to 500 and 550 to 650 °C in optB88-vdW; 425 to 525 °C in RPBE. That rate is an upper bound, and the pressure can be several powers of ten off, so any etching, onset or end of growth there is unsure. At 325 to 400 °C in rev-vdW-DF2 the cycles don't settle, but swing, and their mean is given. Such swings need the model's uniform layer, and may not be real. In rev-vdW-DF2 at 325 to 400 °C a dose converts or removes nearly all of the main solid in the one layer within reach, so with a deeper reach it might go on.", "rev-vdW-DF2": 0.0, "r²SCAN+rVV10": 0.0, "optB88-vdW": 0.0, "RPBE": 0.0}, {"member": "tetragonal MoSi₂(112)", "note": "SiO leaves as fast as its vapour pressure in the model allows at 550 to 650 °C in rev-vdW-DF2; 575 to 650 °C in optB88-vdW. That rate is an upper bound, and the pressure can be several powers of ten off, so any etching, onset or end of growth there is unsure. At 400 °C in rev-vdW-DF2 the cycles don't settle, but swing, and their mean is given. Such swings need the model's uniform layer, and may not be real. Up to 400 °C the film is etched as MoOCl3 in only some functionals (375 to 400 °C in rev-vdW-DF2), so that may be their error. Up to 400 °C the film is etched as MoCl4 in only some functionals (400 °C in optB88-vdW), so that may be their error. Near or below the simulated amounts of O*, DFT's layers rebuild the face or react, so their saturation is unsure, and a real face may go on reacting.", "rev-vdW-DF2": 0.0, "r²SCAN+rVV10": 0.0, "optB88-vdW": 0.0, "RPBE": 0.0}], "agreement": {"margin": 25.0, "all methods but RPBE": {"on_each_member's_sign": {"agree": 0, "disagree": 0, "too_close_to_tell": 5}, "on_each_pair's_order": {"agree": 0, "disagree": 0, "too_close_to_tell": 10}}, "all methods": {"on_each_member's_sign": {"agree": 0, "disagree": 0, "too_close_to_tell": 5}, "on_each_pair's_order": {"agree": 0, "disagree": 0, "too_close_to_tell": 10}}, "r²SCAN+rVV10 against rev-vdW-DF2": {"on_each_member's_sign": {"agree": 0, "disagree": 0, "too_close_to_tell": 5}, "on_each_pair's_order": {"agree": 0, "disagree": 0, "too_close_to_tell": 10}, "mean_difference": 0.0, "mean_absolute_difference_as_percent_of_the_mean_size": null, "mean_absolute_difference_in_changes_between_members_as_percent_of_their_mean_size": null}, "optB88-vdW against rev-vdW-DF2": {"on_each_member's_sign": {"agree": 0, "disagree": 0, "too_close_to_tell": 5}, "on_each_pair's_order": {"agree": 0, "disagree": 0, "too_close_to_tell": 10}, "mean_difference": 0.0, "mean_absolute_difference_as_percent_of_the_mean_size": null, "mean_absolute_difference_in_changes_between_members_as_percent_of_their_mean_size": null}, "RPBE against rev-vdW-DF2": {"on_each_member's_sign": {"agree": 0, "disagree": 0, "too_close_to_tell": 5}, "on_each_pair's_order": {"agree": 0, "disagree": 0, "too_close_to_tell": 10}, "mean_difference": 0.0, "mean_absolute_difference_as_percent_of_the_mean_size": null, "mean_absolute_difference_in_changes_between_members_as_percent_of_their_mean_size": null}}}]}